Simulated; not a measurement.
{"property": "segregation of a dopant, solute or vacancy to a planar fault", "host": "Hf", "host_structure": "hcp", "fault": "I2 stacking fault on (0 0 0 1)", "guest": "interstitial O", "series": ["Interstitials at the I2 stacking fault on (0 0 0 1) in hcp Hf"], "definition": "A segregation energy is that of the cell with the guest at a site, less that with it at the reference, 12.7 Å from the fault's middle. A negative one means that the fault binds the guest.", "method": "r²SCAN, with plane waves and PAW, in a fixed periodic cell of 120 sites, in which the faults lie 25 Å apart and the guest 11.1 Å from its images. The learned potential PET-MAD, which knows no charge, relaxed 11 starts, in the empty spheres near the fault and far from it. r²SCAN relaxed every atom from 6 starts, among them the potential's lowest forms, keeping each start's symmetry. The plane waves faded out smoothly about a cutoff of 540 eV, with Gaussian smearing of 0.2 eV, and energies are taken to zero width. It was relaxed on 3×3×1 k-points, and its energy is on 6×6×2. The DFT code's search for lower electronic states ran on each final structure, on the coarser mesh, and included magnetic ones. PBEsol and RPBE repeated the main sites as single points on r²SCAN's structures, at 510 and 510 eV. The structures were scaled by 0.989 for PBEsol and 1.012 for RPBE, which brings the pure host to that functional's own volume. There is no spin–orbit coupling, and no vibration or temperature. Neighbours are listed out to 3.81 Å, or to 1.22 times the nearest one's distance if that is more.", "known_errors": "These segregation energies haven't been checked against measurements. Wider or longer cells, or denser k-meshes, moved the energies of ten substitutional solutes in nonmagnetic elemental metals by 0.005 eV (5%) on average, and at most by 0.02. Larger cells weren't tried in compounds. A search with three times the starts and no symmetry changed one of 13 cases drawn at random, none of them an interstitial, by over 0.01 eV. That was Ni in TiN, by 0.06, which can leave its site in several directions. A metal's expansion is an estimate, corrected by the finer mesh's stress and a guessed stiffness, and can differ by 0.05 Å from its relaxed structure's.", "segregation_energy_on_the_lowest_site_found_in_the_fault's_own_layers_eV": {"r2SCAN": -0.032, "PBEsol": -0.083, "RPBE": -0.044}, "agreement": "The methods agree on the sign. They span 0.051, or 96% of their mean size.", "sites": [{"height_ang": 0.0, "segregation_energy_eV": {"r2SCAN": 0.071}, "r2SCAN": {"neighbours_ang": "6 Hf at 2.266", "segregation_on_the_coarser_mesh_eV": 0.086}}, {"height_ang": -0.63, "segregation_energy_eV": {"r2SCAN": 1.083}, "r2SCAN": {"neighbours_ang": "4 Hf at 2.018, 3 Hf at 3.736, 6 Hf at 3.766, 3 Hf at 3.780", "segregation_on_the_coarser_mesh_eV": 1.101}}, {"height_ang": -2.59, "segregation_energy_eV": {"r2SCAN": -0.032, "PBEsol": -0.083, "RPBE": -0.044}, "r2SCAN": {"neighbours_ang": "3 Hf at 2.225, 3 Hf at 2.293", "segregation_on_the_coarser_mesh_eV": -0.023}}, {"height_ang": 3.54, "segregation_energy_eV": {"r2SCAN": 0.766}, "r2SCAN": {"neighbours_ang": "3 Hf at 2.031, 1 Hf at 2.191, 1 Hf at 2.922, 3 Hf at 3.706", "segregation_on_the_coarser_mesh_eV": 0.764}}, {"height_ang": -11.17, "segregation_energy_eV": {"r2SCAN": 0.979}, "r2SCAN": {"neighbours_ang": "3 Hf at 2.034, 1 Hf at 2.218, 1 Hf at 2.833, 3 Hf at 3.686", "segregation_on_the_coarser_mesh_eV": 0.979}}, {"height_ang": 12.67, "role": "the reference", "stands_at_eV": 0.0, "r2SCAN": {"neighbours_ang": "6 Hf at 2.249"}}], "relaxation_volume_at_the_reference_from_the_cell's_pressure_r2SCAN_ang3": 2.6, "clean_fault_r2SCAN": {"energy_mJ_per_m2": 346, "expansion_along_the_normal_ang": 0.1, "volume_for_each_site_ang3": 22.45}, "perfect_crystal_r2SCAN": {"space_group": "P6_3/mmc (194)", "unstrained_cell_to_which_the_indices_refer": {"a_ang": 3.198, "b_ang": 3.198, "c_ang": 5.047, "alpha": 90.0, "beta": 90.0, "gamma": 120.0}, "bulk_modulus_at_fixed_shape_and_sites_GPa": 110}, "structures_r2SCAN": {"about": "The atoms are those nearest the guest, in Å from it, with z along the fault's normal.", "cell_ang": [[9.596, -5.54, 0.0], [0.0, 11.08, 0.0], [-1.599, -0.923, 25.337]], "at_a_height_of_-2.59_ang": ["O 0.000 0.000 0.000", "Hf 0.001 -1.841 -1.248", "Hf -1.594 0.922 -1.248", "Hf 1.596 0.921 -1.248", "Hf -1.613 -0.931 1.338", "Hf -0.001 1.862 1.339", "Hf 1.612 -0.932 1.339", "Hf -3.210 -1.853 -1.261", "Hf 3.212 -1.853 -1.261", "Hf 0.001 3.708 -1.261", "Hf 0.001 0.000 3.921", "Hf 3.218 1.858 1.319", "Hf -0.001 -3.717 1.319", "Hf -3.220 1.858 1.319", "Hf -0.001 1.853 -3.762", "Hf 1.604 -0.927 -3.762", "Hf -1.606 -0.927 -3.762", "Hf -1.599 -2.762 3.867", "Hf -3.192 -0.003 3.867", "Hf 1.593 2.766 3.868", "Hf 3.192 -0.003 3.868", "Hf 1.599 -2.763 3.868", "Hf -1.593 2.766 3.868", "Hf 1.600 -4.614 -1.250", "Hf -3.195 3.693 -1.250", "Hf 3.197 3.693 -1.250", "Hf 4.797 0.922 -1.250", "Hf -1.593 4.608 1.309", "Hf 3.194 -3.684 1.309", "Hf -3.195 -3.683 1.309"], "at_the_reference": ["O 0.000 0.000 0.000", "Hf -0.001 1.846 1.284", "Hf 1.598 -0.924 1.284", "Hf 0.001 -1.846 -1.284", "Hf -1.598 0.924 -1.284", "Hf -1.600 -0.924 1.284", "Hf 1.600 0.924 -1.284", "Hf 3.203 1.849 1.277", "Hf -3.203 -1.849 -1.277", "Hf -0.001 -3.700 1.277", "Hf 3.204 -1.849 -1.277", "Hf -3.204 1.849 1.277", "Hf 0.001 3.700 -1.277", "Hf 0.001 -1.855 3.782", "Hf 1.606 -0.928 -3.782", "Hf -1.606 0.928 3.782", "Hf -0.001 1.855 -3.782", "Hf 1.608 0.928 3.782", "Hf -1.608 -0.928 -3.782", "Hf 3.200 3.692 -1.267", "Hf 4.797 0.926 -1.267", "Hf -3.200 -3.692 1.267", "Hf -1.598 4.616 1.267", "Hf 1.598 -4.616 -1.267", "Hf 3.199 -3.692 1.267", "Hf -3.199 3.692 -1.267", "Hf -4.797 -0.926 1.267", "Hf 3.206 1.851 -3.789", "Hf -3.206 -1.851 3.789", "Hf -0.001 -3.704 -3.788"]}, "run_times": ["r²SCAN relaxation of the perfect crystal, in the DFT code (2 atoms): 20 s on 8 vCPUs (AMD EPYC).", "r²SCAN relaxation of a fault, with single points of it and of the perfect crystal, in the DFT code (10 atoms): 717 s on 16 vCPUs (Intel Xeon).", "a search of a guest's sites and forms on the learned potential PET-MAD (120 atoms): 29 s on 16 vCPUs (AMD EPYC).", "r²SCAN runs of the wide cell without a guest, in the DFT code, 2 runs (120 atoms): 716 to 1,050 s each on 16 vCPUs (Intel Xeon).", "r²SCAN relaxation and single point of a guest at one site, in the DFT code (121 atoms): 114 s on one H100.", "r²SCAN relaxation and single point of a guest at one site, in the DFT code, 5 runs (121 atoms): 1,952 to 4,392 s each on 32 vCPUs (AMD EPYC, Intel Xeon).", "PBEsol search for the perfect crystal's volume, in the DFT code (2 atoms): 12 s on 8 vCPUs (Intel Xeon).", "PBEsol single points on r²SCAN's structures, in the DFT code (121 atoms): 2,212 s on 16 vCPUs (AMD EPYC 9755).", "PBEsol single points on r²SCAN's structures, in the DFT code (121 atoms): 44 s on one H100.", "RPBE search for the perfect crystal's volume, in the DFT code (2 atoms): 15 s on 8 vCPUs (Intel Xeon).", "RPBE single points on r²SCAN's structures, in the DFT code (121 atoms): 2,291 s on 16 vCPUs (AMD EPYC 9755).", "RPBE single points on r²SCAN's structures, in the DFT code (121 atoms): 46 s on one H100."]}